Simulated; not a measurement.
{"reaction": "NiCl2 + SiH2Cl2 → NiHCl + SiHCl3", "what": "Exchange of ligands in the gas: Cl on Ni changes places with H on the Si of SiH2Cl2.", "about": "One reaction of two uncharged molecules in the gas. The first is a precursor for atomic layer or chemical vapour deposition, a fragment of one or the product of its earlier exchanges, and the other a co-reactant, etchant, by-product or radical that it may meet. Such reactions run where doses overlap, and are only analogues of those on a surface. The reaction was listed by rule, so the same pair may react faster in another way, and its molecules may never have been made. Each is taken as a monomer, though some, such as BH3 and many of Al's, dimerise. Formulas show which atoms are joined, and no multiple bonds.", "method": {"program": "PySCF 2.15.1, in Gaussian basis sets with density fitting. Elements beyond Kr have scalar-relativistic core potentials, and lighter ones no relativity.", "search": "The learned potential OrbMol-v2 searched each molecule's shapes, conformers and spins. It sought the path from random guesses with the bonds half made, and by drawing the free molecules together, and followed each saddle down on both sides. Isomers of one complex are taken to interconvert freely.", "structures": "The lowest few forms of each molecule and the lowest path's saddles were relaxed in ωB97X-D3(BJ), in def2-TZVP with def2-SVP on C and H. So were that path's intermediates, and the reactants' complex and the deepest one where the potential binds them by over 34 kJ/mol, in one whole spin. That functional also gave the harmonic vibrations (by finite differences), the dipoles, the Mayer bond orders and the Hirshfeld charges, whose free atoms are spherical, spin-restricted Hartree–Fock ones. A structure that is marked as repeated is ωB97X-V's instead, as are its vibrations.", "energies": "Single points on those structures in def2-TZVPD, with no counterpoise correction. ωB97M-V is the main method, and each molecule has the spin that is lowest in it. Open shells are unrestricted, and so is a singlet saddle, pair's complex or molecule with a partly filled d shell, where ωB97X-D3(BJ) finds that lower. Those states were tested for stability only in that functional, from which the others start. The d⁰ molecules of Cr, Ru and Os were tested too, unless a doubt says otherwise, but are taken as open shells only where all four functionals prefer that by 8 kJ/mol or more, since exact exchange favours it. Other singlet molecules are restricted and untested. r²SCAN has no exact exchange, and usually puts barriers too low. Spin–orbit coupling is left out, but for the levels of free O, OH and halogen atoms, which are from separate first-order PBE0 runs in our DFT code.", "CCSD(T)": "On restricted Hartree–Fock orbitals with a frozen core, in def2-TZVPP, plus MP2's change on going to def2-QZVPP. It isn't extrapolated to a complete basis. Transition metals' outer s and p shells, and the d shells of Ga to Br and In to I, are correlated in these valence bases with no counterpoise correction, which overbinds their saddles and complexes (by up to 26 kJ/mol, or 39%, in a few tests in MP2).", "thermal_terms": "Ideal gases at 1 bar, of rigid rotors with unscaled harmonic vibrations, each in one conformer. The entropy of modes under about 100 cm⁻¹ is damped by Grimme's formula. All the methods share these terms.", "rates": "Transition-state theory from the free reactants over each saddle, with Eckart's tunnelling. That is in series with their meeting, as hard spheres 5 Å across, and with the products' parting, by detailed balance with such a meeting (or for a single product, with its falling apart at kT/h). They're forward rates, in the limit of high pressure, with any complex in a steady state. An error of 10 kJ/mol changes one eightfold at 300 °C. The shared entropies' error can be tenfold too, and isn't in the spread."}, "known_errors": ["Against measurements on small molecules, ωB97M-V missed three of our five marks. Its reaction enthalpies are off by 7 kJ/mol on average (8%) in 27 cases with no transition metal, which passed, and by 20 (24%) in 14 with one, which missed. Its 16 rates of abstraction are off threefold on average, which passed. Its 12 other rates are off twentyfold, and their changes between like cases by 106%, which missed. The worst are its only two of transition metals: Ti(NMe2)4 with NH3 is ten million times too slow, for no known reason, and Fe(CO)4 with H2, which changes spin, 20,000 times too fast. Its 20 activation energies are off by 7 kJ/mol (42%), which missed. In that order CCSD(T), which lacks that Ti case, is off by 6%, 16%, elevenfold, eightfold and 21%. Four more cases have no calculated rate. Nearly all the rates are of silanes and germanes, and none is of Mo, W, Ru, Rh or Ir, nor of an exchange between centres, a silylation, an addition to an oxo or a transfer of O.", "In 47 random cases with a rate, most of them small, a separate search from other random starts gave one over ten times higher in 1 (2%), by 300,000 times, and over ten times lower in 2.", "DFT refines only the potential's lowest saddle for a stage, unless that fails. "], "molecules": {"NiCl2": {"spin": "triplet", "reacting_bonds": ["Ni–Cl 2.07 Å, order 1.15"], "charges_e": ["Ni +0.41"], "dipole_D": 0.01, "symmetry_number": 2}, "SiH2Cl2": {"spin": "singlet", "reacting_bonds": ["Si–H 1.47 Å, order 0.94"], "charges_e": ["Si +0.35"], "dipole_D": 1.23, "symmetry_number": 2}, "NiHCl": {"spin": "triplet", "other_spins_over_it_kJ_mol": {"singlet, as one determinant that mixes spins (⟨S²⟩ is 0.75 in ωB97M-V), so the pure spin's gap can be twice this": {"ωB97M-V": 43.7, "PW6B95-D3(BJ)": 40.1, "PBE0-D3(BJ)": 46.0, "r²SCAN-D4": 38.9}}, "reacting_bonds": ["Ni–H 1.52 Å, order 0.96"], "charges_e": ["Ni +0.42"], "dipole_D": 2.62, "symmetry_number": 1}, "SiHCl3": {"spin": "singlet", "reacting_bonds": ["Si–Cl 2.03 Å, order 1.22"], "charges_e": ["Si +0.35"], "dipole_D": 0.83, "symmetry_number": 3}}, "reaction_enthalpy_at_298_K_kJ_mol": {"ωB97M-V": 46.8, "PW6B95-D3(BJ)": 55.1, "PBE0-D3(BJ)": 51.1, "r²SCAN-D4": 62.6, "CCSD(T)": 56.1, "range": "15.8 kJ/mol, 29% of their mean size", "signs": "agree"}, "of_which_zero_point_kJ_mol": -6.9, "reaction_entropy_at_298_K_J_mol_K": 11.1, "ωB97M-V_reaction_free_energy_at_1_bar_kJ_mol": {"100 °C": 42.2, "200 °C": 40.3, "300 °C": 38.3, "400 °C": 36.2}, "paths": [{"whole_spin": "triplet", "tries": 192, "path": "The lowest found. A lower one may exist.", "stages": [{"repeated": "So it was repeated in ωB97X-V, which gave any structure and vibrations here. ", "saddle_between": "the reactants' complex and an intermediate with both the old and the new bonds, by descents in DFT", "imaginary_mode_cm-1": "59i", "enthalpy_over_the_free_reactants_at_298_K_kJ_mol": {"ωB97M-V": 23.1, "PW6B95-D3(BJ)": 13.1, "PBE0-D3(BJ)": 12.8, "r²SCAN-D4": 8.1, "CCSD(T)": 17.6, "range": "15.0 kJ/mol, 100% of their mean size", "signs": "agree"}, "of_which_zero_point_kJ_mol": 4.1, "entropy_at_298_K_J_mol_K": -154.6, "parting": ["Ni–Cl 2.34 Å, order 0.51", "Si–H 1.62 Å, order 0.55"], "forming": ["Ni–H 1.67 Å, order 0.40", "Si–Cl 2.28 Å, order 0.73"], "other_bonds_between_the_two": ["Ni–Cl 2.44 Å, order 0.39", "Ni–Si 2.52 Å, order 0.29"], "charge_on_the_first_reactants_atoms_e": -0.05, "spin_on_them": 1.84, "structure_Å": "Ni 0.00 0.00 0.00; Cl 1.55 1.00 1.01; Cl -2.33 -0.20 0.10; Cl -0.16 -0.08 -2.43; Si -1.35 -1.55 -1.46; H -0.24 -1.63 -0.28; H -2.60 -1.51 -2.24; Cl -0.84 -3.51 -1.82"}, {"saddle_between": "an intermediate with both the old and the new bonds and the products' complex, by descents in DFT", "imaginary_mode_cm-1": "206i", "enthalpy_over_the_free_reactants_at_298_K_kJ_mol": {"ωB97M-V": 32.5, "PW6B95-D3(BJ)": 31.3, "PBE0-D3(BJ)": 30.7, "r²SCAN-D4": 30.4, "CCSD(T)": 33.1, "range": "2.7 kJ/mol, 9% of their mean size", "signs": "agree"}, "of_which_zero_point_kJ_mol": -0.2, "entropy_at_298_K_J_mol_K": -153.9, "parting": ["Ni–Cl 2.50 Å, order 0.29", "Si–H 2.30 Å, order 0.16"], "forming": ["Ni–H 1.54 Å, order 0.78", "Si–Cl 2.08 Å, order 1.04"], "other_bonds_between_the_two": ["Ni–Si 2.74 Å, order 0.17", "Ni–Cl 2.50 Å, order 0.29"], "charge_on_the_first_reactants_atoms_e": -0.1, "spin_on_them": 1.82, "structure_Å": "Ni 0.00 0.00 0.00; Cl 0.33 2.00 0.66; Cl 1.40 -1.88 0.88; Cl -0.92 -3.62 -1.13; Si 0.72 -2.45 -1.00; H -1.01 -1.14 -0.23; H 1.81 -3.29 -1.49; Cl 0.86 -0.77 -2.22"}]}], "rates": {"°C": [100, 200, 300, 400], "log10_rate_constant_cm3_per_molecule_and_s": {"ωB97M-V": [-19.1, -18.0, -17.2, -16.7], "PW6B95-D3(BJ)": [-18.9, -17.8, -17.1, -16.5], "PBE0-D3(BJ)": [-18.8, -17.7, -17.0, -16.5], "r²SCAN-D4": [-18.8, -17.7, -17.0, -16.5], "CCSD(T)": [-19.1, -18.0, -17.3, -16.7], "range": [0.3, 0.3, 0.3, 0.2]}, "ωB97M-V_log10_chance_per_collision": [-9.5, -8.5, -7.8, -7.3], "ωB97M-V_limited_at_300_°C_by": "a saddle", "ωB97M-V_tunnelling_factor_at_the_highest_saddle": [1.0, 1.0, 1.0, 1.0]}, "doubts": ["Some of these results are doubtful; see the notes after them."], "notes_on_the_results": {"doubts": ["CCSD(T) is unsure for NiHCl, whose T1 diagnostic is 0.046."]}, "run_times": ["search over shapes, conformers and spins, with the learned potential OrbMol-v2, 4 runs (3 to 5 atoms): 10 to 15 s each on 4 vCPUs (AMD EPYC, Intel Xeon).", "ωB97X-D3(BJ) relaxations and vibrations, and single points in four functionals, in PySCF, 2 runs (3 atoms): 128 to 596 s each on 16 vCPUs (AMD EPYC).", "ωB97X-D3(BJ) relaxations and vibrations, and single points in four functionals, in PySCF (5 atoms): 66 s on 4 vCPUs (AMD EPYC).", "ωB97X-D3(BJ) relaxations and vibrations, and single points in four functionals, in PySCF (5 atoms): 83 s on 8 vCPUs (Intel Xeon).", "search for a reaction's path, with the learned potential OrbMol-v2, 2 runs (8 atoms): 103 to 247 s each on 16 vCPUs (AMD EPYC, Intel Xeon).", "ωB97X-D3(BJ) saddle search and vibrations, and single points in four functionals, in PySCF, 2 runs (8 atoms): 2,407 to 4,048 s each on 8 vCPUs (Intel Xeon).", "ωB97X-V saddle search and vibrations, and single points in four functionals, in PySCF (8 atoms): 2,347 s on 32 vCPUs (Intel Xeon).", "ωB97X-D3(BJ) relaxation of a complex, its vibrations, and single points in four functionals, in PySCF, 2 runs (8 atoms): 1,768 to 2,245 s each on 8 vCPUs (Intel Xeon).", "ωB97X-V relaxation of a complex, its vibrations, and single points in four functionals, in PySCF (8 atoms): 772 s on 32 vCPUs (AMD EPYC).", "CCSD(T) in a triple-zeta basis, and MP2 in that and a quadruple-zeta one, in PySCF, 2 runs (8 atoms): 8,340 to 11,124 s each on 16 vCPUs (AMD EPYC, Intel Xeon).", "CCSD(T) in a triple-zeta basis, and MP2 in that and a quadruple-zeta one, in PySCF (3 atoms): 410 s on 8 vCPUs (AMD EPYC).", "CCSD(T) in a triple-zeta basis, and MP2 in that and a quadruple-zeta one, in PySCF, 3 runs (3 to 5 atoms): 63 to 214 s each on 4 vCPUs (AMD EPYC, Intel Xeon)."]}